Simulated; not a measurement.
{"material": "Pmc2₁ AlGaN₂(100) [wurtzite (11-20)] on F-43m GaP(110)", "family": "junctions of semiconductors and insulators", "design": {"substrate": "GaP", "film": "AlGaN2", "fit": 1}, "method": "One abrupt interface between two stoichiometric slabs in vacuum, at 0 K, with the film strained to the substrate. Indices are on the axes of each space group's standard setting. Each crystal was relaxed beforehand in r²SCAN+rVV10 in VASP. The learned potential PET-MAD ranked its faces and endings, and with D3 chose the arrangement, and but for magnetic metals and some other magnets set the film's thinning and inner displacements and each slab's far face, which DFT holds as they are. r²SCAN+rVV10 in our DFT code (PAW, 480 eV, dipole correction) relaxed up to 6 Å on each side of the interface, and the same atoms of each slab alone, for up to three pairs of endings. The values are those of the pair with the highest work of separation less the cost of its two cuts, which is the potential's less what the bare slabs gain in DFT. Band edges are those of the unstrained bulk crystals in HSE06, plus any spin–orbit shift from r²SCAN in VASP, lined up by the atoms' potentials in each slab's middle, and followed to the interface along any field there.", "check_against_measurements": {"summary": "The valence offsets were compared with published measurements on 103 pairs, whatever face was measured, and the conduction offsets on 40, many of them derived from measured gaps. They were 0.91 and 0.93 eV off (root mean square). Half of the valence offsets were within 0.38 eV, but 19 missed by over 1 eV, and the worst by 3.9 eV. Sorted afterwards, those with a face that is said to be made neutral by a partly filled plane, or with a warning of a field, did no better than predicting no change, and those with a gap of over 6 eV were about 1.2 eV off. The work and the dipole are unchecked. About a fifth of the library was added after this comparison: most of its magnets, ordered alloys and semimetals, every crystal of over 24 atoms, and those with Pr, Nd or a noble gas.", "properties": {"valence offset": {"bar": "missed, with a mean error in a change of 0.92 eV, against a bar of 0.35 and 1.76 for predicting no change", "least_change_taken_as_resolved": "0.95 eV"}, "conduction offset": {"bar": "missed, with a mean error in a change of 0.70 eV, against a bar of 0.35 and 1.42 for predicting no change", "least_change_taken_as_resolved": "0.95 eV"}}}, "known_limit": "Our DFT code often warns that a k-mesh, which is shifted off Γ, lacks the crystal's symmetry. For 107 bulk crystals with that warning, the HSE06 gaps were within 0.1 eV of VASP's. Its effect on the slabs is untested.", "warnings": ["Under this face, AlGaN₂'s ordered cell has planes with unlike shares of Ga and Al, where a random alloy's are alike. So its bare levels and the values belong to this ordering and ending, and needn't be the alloy's.", "AlGaN₂ is a small ordered cell, which stands for a crystal whose mixed atoms are usually disordered. Its gap and band edges may differ from a random one's by a few tenths of an eV.", "Nothing tests how far the two crystals would react in time, or whether this interface could be grown. Other faces, endings or oxygen contents can give very different values."], "substrate": {"formula": "GaP", "space_group": "F-43m", "lattice_lengths_A": [5.434, 5.434, 5.434], "face": "(110)", "cells_in_the_ending": 1, "outer_planes_before_relaxing": "GaP, GaP at 1.9 Å", "on_the_relaxed_bare_face": "each element's outermost atom lies at a depth of 0.0 Å for P and 0.6 Å for Ga", "hse06_gap_eV": 2.21, "r2scan_rvv10_gap_without_spin_orbit_coupling_eV": 1.79, "spin_orbit_coupling_included": true, "bare_ionisation_energy_eV": 5.75, "bare_electron_affinity_eV": 3.54}, "film": {"formula": "AlGaN2", "space_group": "Pmc2_1", "lattice_lengths_A": [3.141, 5.435, 5.088], "face": "(100)", "cells_in_the_ending": 1, "outer_planes_before_relaxing": "Ga₂N₂, Al₂N₂ at 1.6 Å", "on_the_relaxed_bare_face": "each element's outermost atom lies at a depth of 0.0 Å for N, 0.2 Å for Ga and 1.5 Å for Al", "note": "The lattice lengths are the unstrained crystal's, and the bare levels the strained film's.", "hse06_gap_eV": 4.39, "r2scan_rvv10_gap_without_spin_orbit_coupling_eV": 3.55, "spin_orbit_coupling_included": true, "bare_ionisation_energy_eV": 6.99, "bare_electron_affinity_eV": 2.6}, "fit": "3 cells of AlGaN₂(100) on 4 of GaP(110), with [010] along [001], in 83.5 Å² and 224 atoms; the film is strained by +0.7% and +0.0% in the plane and −0.1% along its normal", "values": {"valence_offset_eV": -1.57, "conduction_offset_eV": 0.61, "work_of_separation_J_per_m2": 1.39, "shortest_distance_across_A": 1.79, "interface_dipole_eV": -0.33, "alignment": "straddling (type I), with the lower conduction edge in GaP and the higher valence edge in GaP"}, "standard_errors": {}, "definitions": {"valence_offset_eV": "The film's valence edge less the substrate's.", "conduction_offset_eV": "The film's conduction edge less the substrate's.", "work_of_separation_J_per_m2": "The energy to part the interface into two relaxed slabs, with the film still strained.", "shortest_distance_across_A": "The shortest distance between an atom of the substrate and one of the film.", "interface_dipole_eV": "How far joining raises the film's levels against the substrate's, from where a common vacuum level puts them."}, "search": ["the learned potential PET-MAD, with D3's dispersion, relaxed 32 placings of 2 pairs of endings, and has a work of separation of 1.35 J/m² for this one", "GaP ends, before relaxing and in one cell of its face, in GaP, GaP at 1.9 Å", "AlGaN₂ ends, before relaxing and in one cell of its face, in Ga₂N₂, Al₂N₂ at 1.6 Å", "AlGaN₂'s indices are on its ordered cell's axes, and its (100) is the (11-20) face of its parent wurtzite"], "other_endings": ["in the same DFT with AlGaN₂ ending in Al₂N₂, Ga₂N₂ at 1.6 Å, which ranks 0.16 J/m² behind: valence offset −1.84 eV, conduction offset +0.34 eV, dipole −0.89 eV and work of separation 1.24 J/m², with a bare ionisation energy of 6.70 eV for AlGaN₂ and N–P nearest across (its joined cell's furthest atom, of P, moved 0.68 Å)"], "bonding": "shortest distance across 1.79 Å (N–P, the film's atom first); contacts within 1.17 times their covalent radii and 0.7 Å of both atoms' shortest: N–P 2.4 per nm² at 1.79–1.80 Å, N–Ga 3.6 per nm² at 1.93–2.07 Å, Ga–P 3.6 per nm² at 2.30–2.35 Å, Ga–Ga 2.4 per nm² at 2.32–2.41 Å", "structure": {"cell_A": [[0.0, 5.434, 0.0], [-15.371, 0.0, 0.0], [0.0, 0.0, 50.4]], "symbols": "Ga P Ga P Ga P Ga P Ga P Ga P Ga P Ga P Ga P Ga P Ga P Ga P Ga P Ga P Ga P Ga P Ga P Ga P Ga P Ga P Ga P Ga P Ga P Ga P Ga P Ga P Ga P Ga P Ga P Ga P Ga P Ga P Ga P Ga P Ga P Ga P Ga P Ga P Ga P Ga P Al Al N N Ga Ga N N Al Al N N Ga Ga N N Al Al N N Ga Ga N N Al Al N N Ga Ga N N Al Al N N Ga Ga N N Al Al N N Ga Ga N N Al Al N N Ga Ga N N Al Al N N Ga Ga N N Al Al N N Ga Ga N N Al Al N N Ga Ga N N Al Al N N Ga Ga N N Al Al N N Ga Ga N N Al Al N N Ga Ga N N Al Al N N Ga Ga N N Al Al N N Ga Ga N N Al Al N N Ga Ga N N Al Al N N Ga Ga N N Al Al N N Ga Ga N N", "substrate_atoms": 80, "positions_from_the_learned_potential_A": [[-9.61, 2.34, 7.57], [-11.53, 1.2, 6.97], [-11.53, 0.0, 9.02], [-9.61, 4.08, 9.1], [-9.61, 2.7, 11.03], [-11.53, 1.34, 10.99], [-11.53, 0.0, 12.93], [-9.61, 4.08, 12.93], [-9.61, 2.72, 14.85], [-11.53, 1.36, 14.85], [-11.53, 0.0, 16.77], [-9.61, 4.08, 16.77], [-9.61, 2.72, 18.69], [-11.53, 1.36, 18.69], [-11.52, 0.02, 20.65], [-9.63, 4.07, 20.66], [-9.61, 2.8, 22.65], [-11.51, 1.35, 22.64], [-11.62, 0.05, 24.61], [-9.46, 4.21, 24.68], [-5.77, 2.34, 7.57], [-7.69, 1.2, 6.97], [-7.69, 0.0, 9.02], [-5.77, 4.08, 9.1], [-5.76, 2.7, 11.03], [-7.69, 1.34, 10.99], [-7.69, 0.0, 12.93], [-5.76, 4.08, 12.93], [-5.76, 2.72, 14.85], [-7.69, 1.36, 14.85], [-7.69, 0.0, 16.77], [-5.76, 4.08, 16.77], [-5.76, 2.72, 18.69], [-7.69, 1.36, 18.69], [-7.72, 5.42, 20.61], [-5.78, 4.11, 20.55], [-5.75, 2.63, 22.33], [-7.74, 1.4, 22.51], [-7.32, 0.15, 24.42], [-5.77, 4.0, 24.15], [-1.93, 2.34, 7.57], [-3.85, 1.2, 6.97], [-3.84, 0.0, 9.02], [-1.92, 4.08, 9.1], [-1.92, 2.7, 11.03], [-3.84, 1.34, 10.99], [-3.84, 0.0, 12.93], [-1.92, 4.08, 12.93], [-1.92, 2.72, 14.85], [-3.84, 1.36, 14.85], [-3.84, 0.0, 16.77], [-1.92, 4.08, 16.77], [-1.92, 2.72, 18.69], [-3.84, 1.36, 18.69], [-3.83, 5.43, 20.57], [-1.92, 4.11, 20.54], [-1.9, 2.71, 22.39], [-3.82, 1.33, 22.46], [-3.84, 5.25, 24.33], [-1.81, 4.1, 24.22], [-13.46, 2.34, 7.57], [-0.01, 1.2, 6.97], [-0.0, 0.0, 9.02], [-13.45, 4.08, 9.1], [-13.45, 2.7, 11.03], [-0.0, 1.34, 10.99], [0.0, 0.0, 12.93], [-13.45, 4.08, 12.93], [-13.45, 2.72, 14.85], [0.0, 1.36, 14.85], [0.0, 0.0, 16.77], [-13.45, 4.08, 16.77], [-13.45, 2.72, 18.69], [0.0, 1.36, 18.69], [-15.35, 5.42, 20.62], [-13.42, 4.06, 20.7], [-13.48, 2.66, 22.63], [-0.02, 1.38, 22.51], [-0.38, 0.43, 24.67], [-13.25, 3.64, 24.81], [-0.93, 0.11, 43.22], [-3.49, 4.1, 43.22], [-14.54, 0.26, 43.43], [-1.73, 3.95, 43.43], [-3.6, 1.2, 41.92], [-1.03, 3.01, 41.92], [-1.63, 1.17, 41.87], [-14.44, 3.04, 41.87], [-1.02, 0.28, 40.28], [-3.59, 3.92, 40.28], [-14.49, 0.26, 40.31], [-1.69, 3.95, 40.31], [-3.59, 1.19, 38.74], [-1.03, 3.02, 38.74], [-1.62, 1.16, 38.73], [-14.43, 3.04, 38.73], [-1.03, 0.29, 37.17], [-3.59, 3.92, 37.17], [-14.49, 0.25, 37.17], [-1.69, 3.96, 37.17], [-3.59, 1.19, 35.6], [-1.03, 3.02, 35.6], [-1.63, 1.16, 35.6], [-14.44, 3.05, 35.6], [-1.03, 0.29, 34.03], [-3.59, 3.92, 34.03], [-14.49, 0.25, 34.03], [-1.69, 3.96, 34.03], [-3.59, 1.19, 32.46], [-1.03, 3.02, 32.46], [-1.63, 1.16, 32.46], [-14.44, 3.05, 32.46], [-1.04, 0.29, 30.9], [-3.59, 3.92, 30.92], [-14.51, 0.25, 30.9], [-1.69, 3.96, 30.89], [-3.61, 1.18, 29.33], [-1.03, 3.02, 29.34], [-1.63, 1.17, 29.33], [-14.43, 3.05, 29.33], [-0.99, 0.31, 27.79], [-3.55, 3.88, 27.82], [-14.47, 0.28, 27.81], [-1.64, 3.98, 27.76], [-3.48, 1.15, 26.23], [-1.09, 3.08, 26.15], [-1.48, 1.22, 26.21], [-14.33, 3.16, 26.13], [-6.05, 0.11, 43.22], [-8.61, 4.1, 43.22], [-4.29, 0.26, 43.43], [-6.85, 3.95, 43.43], [-8.72, 1.2, 41.92], [-6.16, 3.01, 41.92], [-6.75, 1.17, 41.87], [-4.19, 3.04, 41.87], [-6.15, 0.28, 40.28], [-8.71, 3.92, 40.28], [-4.25, 0.26, 40.31], [-6.81, 3.95, 40.31], [-8.71, 1.19, 38.74], [-6.15, 3.02, 38.74], [-6.74, 1.16, 38.73], [-4.18, 3.04, 38.73], [-6.15, 0.29, 37.17], [-8.71, 3.92, 37.17], [-4.25, 0.25, 37.17], [-6.81, 3.96, 37.17], [-8.72, 1.19, 35.6], [-6.16, 3.02, 35.6], [-6.75, 1.16, 35.6], [-4.19, 3.05, 35.6], [-6.15, 0.29, 34.03], [-8.71, 3.92, 34.03], [-4.25, 0.25, 34.03], [-6.81, 3.96, 34.03], [-8.72, 1.19, 32.46], [-6.16, 3.02, 32.46], [-6.75, 1.16, 32.46], [-4.19, 3.05, 32.46], [-6.15, 0.28, 30.88], [-8.71, 3.92, 30.89], [-4.26, 0.25, 30.9], [-6.82, 3.94, 30.86], [-8.69, 1.21, 29.37], [-6.13, 3.01, 29.29], [-6.75, 1.14, 29.27], [-4.19, 3.03, 29.39], [-6.13, 0.23, 27.7], [-8.73, 4.0, 27.75], [-4.26, 0.18, 27.79], [-6.86, 3.91, 27.65], [-8.73, 1.41, 26.4], [-5.96, 2.92, 26.17], [-6.9, 1.14, 26.12], [-4.14, 2.84, 26.47], [-11.17, 0.11, 43.22], [-13.74, 4.1, 43.22], [-9.41, 0.26, 43.43], [-11.97, 3.95, 43.43], [-13.84, 1.2, 41.92], [-11.28, 3.01, 41.92], [-11.88, 1.17, 41.87], [-9.32, 3.04, 41.87], [-11.27, 0.28, 40.28], [-13.83, 3.92, 40.28], [-9.37, 0.26, 40.31], [-11.93, 3.95, 40.31], [-13.84, 1.19, 38.74], [-11.27, 3.02, 38.74], [-11.87, 1.16, 38.73], [-9.31, 3.04, 38.73], [-11.27, 0.29, 37.17], [-13.84, 3.92, 37.17], [-9.37, 0.25, 37.17], [-11.93, 3.96, 37.17], [-13.84, 1.19, 35.6], [-11.28, 3.02, 35.6], [-11.87, 1.16, 35.6], [-9.31, 3.05, 35.6], [-11.27, 0.29, 34.03], [-13.84, 3.92, 34.03], [-9.37, 0.25, 34.03], [-11.93, 3.96, 34.03], [-13.84, 1.19, 32.46], [-11.28, 3.02, 32.46], [-11.87, 1.16, 32.46], [-9.31, 3.05, 32.46], [-11.28, 0.28, 30.91], [-13.85, 3.93, 30.91], [-9.38, 0.25, 30.88], [-11.94, 3.95, 30.89], [-13.84, 1.21, 29.37], [-11.28, 2.99, 29.36], [-11.87, 1.15, 29.34], [-9.31, 3.07, 29.27], [-11.33, 0.23, 27.81], [-13.84, 3.95, 27.81], [-9.43, 0.3, 27.74], [-11.95, 3.9, 27.78], [-13.94, 1.1, 26.14], [-11.5, 2.88, 26.21], [-11.94, 1.03, 26.23], [-9.51, 3.15, 26.1]], "relaxed_positions_A": [[-9.61, 2.34, 7.57], [-11.53, 1.2, 6.97], [-11.53, 0.0, 9.02], [-9.61, 4.08, 9.1], [-9.61, 2.7, 11.03], [-11.53, 1.34, 10.99], [-11.53, 0.0, 12.93], [-9.61, 4.08, 12.93], [-9.61, 2.72, 14.85], [-11.53, 1.36, 14.85], [-11.53, 0.0, 16.77], [-9.61, 4.08, 16.77], [-9.61, 2.72, 18.69], [-11.53, 1.36, 18.69], [-11.53, 0.03, 20.66], [-9.64, 4.07, 20.66], [-9.6, 2.81, 22.65], [-11.52, 1.37, 22.66], [-11.63, 0.04, 24.63], [-9.45, 4.22, 24.7], [-5.77, 2.34, 7.57], [-7.69, 1.2, 6.97], [-7.69, 0.0, 9.02], [-5.77, 4.08, 9.1], [-5.76, 2.7, 11.03], [-7.69, 1.34, 10.99], [-7.69, 0.0, 12.93], [-5.76, 4.08, 12.93], [-5.76, 2.72, 14.85], [-7.69, 1.36, 14.85], [-7.69, 0.0, 16.77], [-5.76, 4.08, 16.77], [-5.76, 2.72, 18.69], [-7.69, 1.36, 18.69], [-7.72, 5.42, 20.61], [-5.78, 4.1, 20.55], [-5.75, 2.62, 22.34], [-7.74, 1.39, 22.53], [-7.3, 0.15, 24.44], [-5.75, 3.98, 24.17], [-1.93, 2.34, 7.57], [-3.85, 1.2, 6.97], [-3.84, 0.0, 9.02], [-1.92, 4.08, 9.1], [-1.92, 2.7, 11.03], [-3.84, 1.34, 10.99], [-3.84, 0.0, 12.93], [-1.92, 4.08, 12.93], [-1.92, 2.72, 14.85], [-3.84, 1.36, 14.85], [-3.84, 0.0, 16.77], [-1.92, 4.08, 16.77], [-1.92, 2.72, 18.69], [-3.84, 1.36, 18.69], [-3.84, 5.44, 20.58], [-1.92, 4.11, 20.54], [-1.91, 2.71, 22.4], [-3.82, 1.31, 22.47], [-3.83, 5.26, 24.36], [-1.79, 4.08, 24.24], [-13.46, 2.34, 7.57], [-0.01, 1.2, 6.97], [-0.0, 0.0, 9.02], [-13.45, 4.08, 9.1], [-13.45, 2.7, 11.03], [-0.0, 1.34, 10.99], [0.0, 0.0, 12.93], [-13.45, 4.08, 12.93], [-13.45, 2.72, 14.85], [0.0, 1.36, 14.85], [0.0, 0.0, 16.77], [-13.45, 4.08, 16.77], [-13.45, 2.72, 18.69], [0.0, 1.36, 18.69], [-15.35, 5.42, 20.63], [-13.43, 4.06, 20.69], [-13.5, 2.68, 22.64], [-0.04, 1.37, 22.52], [-0.38, 0.44, 24.69], [-13.23, 3.65, 24.83], [-0.91, 0.1, 43.26], [-3.48, 4.1, 43.27], [-14.52, 0.25, 43.48], [-1.71, 3.95, 43.48], [-3.58, 1.2, 41.97], [-1.02, 3.0, 41.97], [-1.62, 1.16, 41.92], [-14.43, 3.04, 41.92], [-1.01, 0.28, 40.33], [-3.57, 3.92, 40.33], [-14.48, 0.26, 40.35], [-1.67, 3.94, 40.35], [-3.58, 1.18, 38.78], [-1.01, 3.01, 38.78], [-1.61, 1.16, 38.78], [-14.42, 3.04, 38.78], [-1.01, 0.28, 37.22], [-3.58, 3.91, 37.22], [-14.48, 0.24, 37.22], [-1.67, 3.95, 37.22], [-3.58, 1.18, 35.65], [-1.02, 3.01, 35.65], [-1.61, 1.15, 35.65], [-14.42, 3.04, 35.65], [-1.01, 0.28, 34.08], [-3.58, 3.91, 34.08], [-14.48, 0.24, 34.08], [-1.67, 3.95, 34.08], [-3.58, 1.18, 32.51], [-1.02, 3.01, 32.51], [-1.61, 1.15, 32.51], [-14.42, 3.04, 32.51], [-1.03, 0.29, 30.94], [-3.58, 3.92, 30.96], [-14.49, 0.25, 30.95], [-1.68, 3.95, 30.95], [-3.6, 1.18, 29.36], [-1.03, 3.01, 29.37], [-1.62, 1.17, 29.38], [-14.42, 3.04, 29.37], [-0.99, 0.31, 27.82], [-3.55, 3.88, 27.86], [-14.47, 0.26, 27.86], [-1.63, 3.98, 27.81], [-3.49, 1.14, 26.25], [-1.09, 3.07, 26.18], [-1.47, 1.21, 26.26], [-14.32, 3.15, 26.16], [-6.04, 0.1, 43.26], [-8.6, 4.1, 43.27], [-4.28, 0.25, 43.48], [-6.84, 3.95, 43.48], [-8.71, 1.2, 41.97], [-6.14, 3.0, 41.97], [-6.74, 1.16, 41.92], [-4.18, 3.04, 41.92], [-6.14, 0.28, 40.33], [-8.7, 3.92, 40.33], [-4.23, 0.26, 40.35], [-6.8, 3.94, 40.35], [-8.7, 1.18, 38.78], [-6.14, 3.01, 38.78], [-6.73, 1.16, 38.78], [-4.17, 3.04, 38.78], [-6.14, 0.28, 37.22], [-8.7, 3.91, 37.22], [-4.24, 0.24, 37.22], [-6.8, 3.95, 37.22], [-8.71, 1.18, 35.65], [-6.14, 3.01, 35.65], [-6.74, 1.15, 35.65], [-4.18, 3.04, 35.65], [-6.14, 0.28, 34.08], [-8.7, 3.91, 34.08], [-4.24, 0.24, 34.08], [-6.8, 3.95, 34.08], [-8.71, 1.18, 32.51], [-6.14, 3.01, 32.51], [-6.74, 1.15, 32.51], [-4.18, 3.04, 32.51], [-6.14, 0.28, 30.91], [-8.7, 3.91, 30.93], [-4.25, 0.25, 30.96], [-6.81, 3.94, 30.91], [-8.68, 1.2, 29.39], [-6.12, 3.01, 29.32], [-6.74, 1.13, 29.31], [-4.18, 3.03, 29.45], [-6.12, 0.23, 27.72], [-8.73, 3.98, 27.77], [-4.25, 0.18, 27.86], [-6.86, 3.91, 27.7], [-8.74, 1.37, 26.4], [-5.95, 2.9, 26.2], [-6.9, 1.13, 26.15], [-4.14, 2.84, 26.54], [-11.16, 0.1, 43.26], [-13.72, 4.1, 43.27], [-9.4, 0.25, 43.48], [-11.96, 3.95, 43.48], [-13.83, 1.2, 41.97], [-11.27, 3.0, 41.97], [-11.87, 1.16, 41.92], [-9.3, 3.04, 41.92], [-11.26, 0.28, 40.33], [-13.82, 3.92, 40.33], [-9.36, 0.26, 40.35], [-11.92, 3.94, 40.35], [-13.82, 1.18, 38.78], [-11.26, 3.01, 38.78], [-11.86, 1.16, 38.78], [-9.3, 3.04, 38.78], [-11.26, 0.28, 37.22], [-13.82, 3.91, 37.22], [-9.36, 0.24, 37.22], [-11.92, 3.95, 37.22], [-13.83, 1.18, 35.65], [-11.27, 3.01, 35.65], [-11.86, 1.15, 35.65], [-9.3, 3.04, 35.65], [-11.26, 0.28, 34.08], [-13.82, 3.91, 34.08], [-9.36, 0.24, 34.08], [-11.92, 3.95, 34.08], [-13.83, 1.18, 32.51], [-11.27, 3.01, 32.51], [-11.86, 1.15, 32.51], [-9.3, 3.04, 32.51], [-11.27, 0.27, 30.95], [-13.84, 3.92, 30.94], [-9.37, 0.25, 30.92], [-11.93, 3.94, 30.94], [-13.83, 1.2, 29.4], [-11.27, 2.98, 29.39], [-11.86, 1.13, 29.39], [-9.31, 3.06, 29.32], [-11.33, 0.22, 27.83], [-13.85, 3.94, 27.83], [-9.43, 0.29, 27.78], [-11.95, 3.89, 27.83], [-13.95, 1.08, 26.16], [-11.51, 2.87, 26.23], [-11.94, 1.02, 26.27], [-9.52, 3.13, 26.13]], "largest_force_eV_per_A": 0.06}, "run_times": ["structure search with the learned potential PET-MAD and D3 (224 atoms): 673 s on 16 vCPUs (AMD EPYC).", "r²SCAN+rVV10 potentials and edges of a bulk crystal in our DFT code, 2 runs (2 to 8 atoms): 3 to 5 s each on 16 vCPUs (AMD EPYC).", "HSE06 band edges of a bulk crystal in our DFT code, 2 runs (2 to 8 atoms): 7 to 8 s each on 16 vCPUs (AMD EPYC, Intel Xeon).", "r²SCAN+rVV10 relaxation of a slab in our DFT code, 5 runs (80 to 224 atoms): 70 to 1,601 s each on 16 vCPUs (AMD EPYC).", "r²SCAN+rVV10 single point of a slab in our DFT code, 5 runs (80 to 224 atoms): 50 to 301 s each on 16 vCPUs (AMD EPYC)."]}